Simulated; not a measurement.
{"formula": "Tl2BeBr4", "space_group": "P2_1/m", "property": "phonon spectrum", "method": {"name": "harmonic phonons by finite displacements in r²SCAN+rVV10", "program": "The DFT code for the forces and phonopy 4.13 for the interpolation, with our own scripts for the force constants and sums", "known_error": "In our tests of r²SCAN on insulators without moments, the highest optical frequency at Γ, without any longitudinal shift, was typically 1.3% from the measured one (91 crystals) and the entropy at 298 K 1.2% (62), with nine in ten within about 6 and 4%, but one soft polar mode was 30% too low."}, "notes": ["The force constants are from frozen waves at 8 distinct wavevectors, on a superlattice that is at least 13 Å across.", "The LO–TO splitting is from Born charges and ε∞ found by perturbation theory with r²SCAN.", "The optical frequencies at Γ are without the shift of the longitudinal modes.", "The sums over the modes are given whether or not the crystal survives to each temperature, and leave out anharmonicity and thermal expansion.", "An instability between the calculated wavevectors could be missed, as could a weak one to a uniform strain.", "The Debye temperature is that of a Debye spectrum with the same mean frequency, and can lie far from the usual one, which rests on the sound waves.", "The dispersion's lines are in the reciprocal axes of the conventional cell, and run from Γ up to the wave that doubles the primitive cell. A point with * is interpolated, which is least sure for the lowest branches, and can make a real mode imaginary. At ζ = 0 the longitudinal modes have their shift for that direction.", "Wavevectors q are in the reciprocal axes of the conventional cell.", "The vibrations are calculated without spin–orbit coupling, which can shift them with such heavy atoms.", "The remaining notes are on the crystal's structure and ground state.", "Without spin–orbit coupling, the gap in r²SCAN+rVV10 of a halide of Tl or Pb is typically about 10% too narrow.", "With spin–orbit coupling a gap in r²SCAN+rVV10 is usually too narrow, so it needn't be nearer the real one than the gap without."], "structure": {"cell": {"a": 6.712, "b": 7.054, "c": 9.334, "beta": 109.79}, "sites": [["Tl", "2e", 0.198, 0.25, 0.0308], ["Tl", "2e", 0.3166, 0.25, 0.5953], ["Be", "2e", 0.8187, 0.25, 0.2253], ["Br", "2e", 0.591, 0.25, 0.3455], ["Br", "2e", 0.6592, 0.25, 0.9749], ["Br", "4f", 0.0247, 0.0027, 0.2901]], "relaxed_in": "r²SCAN+rVV10", "starting_structure": "a guess, made by putting other elements into another crystal's structure, and relaxing or resizing it with learned potentials"}, "values": {"has_imaginary_modes": false, "highest_frequency_cm-1": 521, "optical_frequencies_at_gamma_cm-1": [25, 26, 26, 30, 34, 34, 35, 35, 42, 43, 48, 52, 53, 55, 60, 60, 62, 64, 69, 73, 74, 86, 90, 98, 104, 115, 117, 125, 130, 135, 140, 187, 187, 452, 452, 475, 476, 487, 496], "highest_longitudinal_frequency_at_gamma_cm-1": 521, "frequencies_at_zone_boundary_cm-1": {"q = (1/2, 0, 0)": [14, 24, 25, 29, 31, 31, 31, 31, 34, 37, 38, 47, 47, 50, 50, 53, 60, 62, 64, 68, 71, 71, 74, 75, 88, 90, 106, 107, 115, 118, 125, 128, 134, 137, 187, 188, 448, 454, 477, 478, 501, 505], "q = (1/2, 0, 1/2)": [17, 18, 21, 24, 26, 28, 29, 33, 38, 39, 43, 44, 46, 48, 50, 55, 61, 62, 64, 64, 66, 69, 74, 76, 84, 94, 102, 108, 116, 117, 128, 131, 135, 137, 187, 187, 442, 454, 476, 479, 495, 514], "q = (0, 0, 1/2)": [19, 19, 19, 23, 28, 28, 33, 34, 37, 37, 38, 39, 43, 44, 51, 51, 59, 60, 62, 63, 72, 73, 75, 84, 85, 93, 101, 101, 116, 116, 126, 129, 135, 138, 187, 187, 454, 473, 475, 478, 489, 494], "q = (0, 1/2, 0)": [21, 21, 25, 25, 28, 28, 33, 33, 38, 38, 45, 45, 47, 47, 51, 51, 58, 58, 61, 61, 74, 74, 87, 87, 94, 94, 100, 100, 126, 126, 127, 127, 131, 131, 182, 182, 447, 447, 483, 483, 493, 493], "q = (0, 1/2, 1/2)": [22, 22, 26, 26, 29, 29, 33, 33, 40, 40, 43, 43, 48, 48, 51, 51, 60, 60, 65, 65, 74, 74, 86, 86, 94, 94, 100, 100, 126, 126, 126, 126, 129, 129, 182, 182, 450, 450, 483, 483, 492, 492], "q = (1/2, 1/2, 0)": [23, 23, 29, 29, 31, 31, 36, 36, 40, 40, 43, 43, 48, 48, 54, 54, 61, 61, 69, 69, 73, 73, 87, 87, 94, 94, 102, 102, 125, 125, 127, 127, 129, 129, 183, 183, 447, 447, 486, 486, 494, 494], "q = (1/2, 1/2, 1/2)": [24, 24, 26, 26, 33, 33, 34, 34, 38, 38, 45, 45, 47, 47, 50, 50, 62, 62, 66, 66, 73, 73, 86, 86, 94, 94, 102, 102, 125, 125, 129, 129, 130, 130, 182, 182, 444, 444, 486, 486, 495, 495]}, "dispersion_cm-1": {"(ζ, 0, 0)": {"ζ = 0": [0, 0, 0, 25, 26, 26, 30, 34, 35, 35, 35, 42, 43, 48, 52, 53, 56, 60, 60, 64, 69, 73, 74, 86, 88, 90, 97, 106, 115, 117, 125, 130, 135, 142, 187, 188, 452, 455, 475, 476, 487, 517], "ζ = 1/4*": [9, 18, 24, 24, 26, 27, 32, 33, 36, 38, 39, 40, 45, 48, 51, 52, 57, 61, 63, 64, 70, 72, 74, 82, 87, 90, 103, 107, 115, 117, 125, 129, 133, 140, 187, 188, 450, 455, 476, 477, 492, 513], "ζ = 1/2": [14, 24, 25, 29, 31, 31, 31, 31, 34, 37, 38, 47, 47, 50, 50, 53, 60, 62, 64, 68, 71, 71, 74, 75, 88, 90, 106, 107, 115, 118, 125, 128, 134, 137, 187, 188, 448, 454, 477, 478, 501, 505]}, "(0, ζ, 0)": {"ζ = 0": [0, 0, 0, 25, 26, 30, 34, 34, 35, 35, 42, 42, 43, 49, 52, 53, 55, 60, 62, 64, 69, 73, 74, 79, 86, 90, 97, 104, 115, 119, 125, 130, 135, 140, 187, 187, 452, 452, 475, 487, 496, 496], "ζ = 1/4*": [8, 13, 24, 27, 27, 31, 32, 34, 34, 38, 40, 45, 46, 49, 50, 53, 55, 60, 62, 65, 73, 73, 75, 85, 90, 92, 98, 103, 119, 121, 126, 129, 134, 137, 185, 185, 449, 450, 479, 485, 493, 496], "ζ = 1/2": [21, 21, 25, 25, 28, 28, 33, 33, 38, 38, 45, 45, 47, 47, 51, 51, 58, 58, 61, 61, 74, 74, 87, 87, 94, 94, 100, 100, 126, 126, 127, 127, 131, 131, 182, 182, 447, 447, 483, 483, 493, 493]}, "(0, 0, ζ)": {"ζ = 0": [0, 0, 0, 25, 26, 26, 30, 34, 34, 35, 35, 42, 43, 48, 53, 53, 60, 60, 60, 64, 69, 73, 74, 86, 89, 90, 97, 104, 115, 117, 126, 130, 135, 141, 187, 187, 452, 475, 475, 476, 487, 498], "ζ = 1/4*": [10, 11, 22, 24, 26, 28, 28, 33, 34, 37, 38, 40, 41, 50, 51, 52, 59, 61, 61, 64, 70, 73, 75, 85, 87, 92, 98, 103, 116, 117, 126, 129, 135, 140, 187, 187, 453, 473, 475, 477, 488, 496], "ζ = 1/2": [19, 19, 19, 23, 28, 28, 33, 34, 37, 37, 38, 39, 43, 44, 51, 51, 59, 60, 62, 63, 72, 73, 75, 84, 85, 93, 101, 101, 116, 116, 126, 129, 135, 138, 187, 187, 454, 473, 475, 478, 489, 494]}}, "density_of_states": {"bin_width_cm-1": 40, "percent_of_modes": [24, 31, 14, 12, 5, 0, 0, 0, 0, 0, 0, 6, 8]}, "mean_frequency_cm-1": 131, "mean_frequency_by_element_cm-1": {"Tl": 39, "Be": 456, "Br": 96}, "debye_temperature_of_the_mean_frequency_K": 251, "widest_gap_cm-1": 254, "branch_groups": [{"branches": 28, "range_cm-1": [0, 108], "kinetic_energy_percent": {"Br": 57, "Tl": 43}}, {"branches": 6, "range_cm-1": [115, 142], "kinetic_energy_percent": {"Br": 98}}, {"branches": 2, "range_cm-1": [182, 188], "kinetic_energy_percent": {"Br": 100}}, {"branches": 6, "range_cm-1": [442, 521], "kinetic_energy_percent": {"Be": 95}}], "zero_point_energy_meV_per_atom": 24.4, "vibrational_free_energy_meV_per_atom": {"50 K": 21, "100 K": 11, "200 K": -23, "298 K": -69, "600 K": -251, "1000 K": -552}, "vibrational_entropy_J_per_K_mol_atoms": {"50 K": 13.4, "100 K": 25.4, "200 K": 39.8, "298 K": 48.9, "600 K": 65.7, "1000 K": 78.3}, "isochoric_heat_capacity_J_per_K_mol_atoms": {"50 K": 14.8, "100 K": 19.2, "200 K": 22.2, "298 K": 23.4, "600 K": 24.5, "1000 K": 24.8}, "isochoric_specific_heat_at_298_K_J_per_g_K": 0.222, "mean_on_site_force_constant_N_per_m": {"Tl": 22, "Be": 115, "Br": 61}, "rms_displacement_along_one_axis_at_298_K_Å": {"Tl": 0.197, "Be": 0.156, "Br": 0.173}, "rms_displacement_along_one_axis_at_0_K_Å": {"Tl": 0.05, "Be": 0.073, "Br": 0.055}, "rms_displacement_by_axis_at_298_K_Å": {"Tl": {"a": 0.189, "b": 0.224, "c": 0.173}, "Be": {"a": 0.159, "b": 0.156, "c": 0.15}, "Br": {"a": 0.173, "b": 0.184, "c": 0.161}}}, "ground_state": {"method": "r²SCAN+rVV10", "program": "dft", "energy_above_hull_meV_per_atom": 0, "magnetic_order": "none"}, "notes_on_the_results": {"notes": ["The zone's boundary is listed only where a wave doubles the cell. The softest mode there has 68% of its kinetic energy on Tl and 31% on Br, and moves the atoms mostly along b. Tl moves furthest.", "The remaining notes are on the crystal's structure and ground state.", "An estimate puts this formula's other structure higher. It rests on a stored DFT result in the DFT code's r²SCAN, shifted by a fit to the scale of the DFT code's r²SCAN+rVV10. Only the shift depends on a structure that a learned potential relaxed."]}, "run_times": {"this_property": ["r²SCAN+rVV10 single point, 27 runs (14 atoms, 32 k-points): 24 to 37 s each on 4 vCPUs (Intel Xeon), summing to 14 min.", "r²SCAN+rVV10 single point, 83 runs (28 atoms, 16 k-points): 6 to 32 s each on 16 vCPUs, summing to 22 min.", "r²SCAN DFPT permittivity and Born charges with their ground state (14 atoms, 24 k-points, further k-points of its own for the field's response): 29 s on 16 vCPUs (Intel Xeon).", "phonopy, phonon spectrum and thermal properties from given force constants (14 atoms): 3 s on 4 vCPUs (AMD EPYC).", "phonopy, phonon density of states from given force constants (14 atoms): 2 s on 4 vCPUs (AMD EPYC).", "phonopy, phonon dispersion from given force constants (14 atoms): 1 s on 4 vCPUs (AMD EPYC).", "Together these used 6.9 vCPU-hours."]}}